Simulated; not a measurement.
{"series": "Selective deposition: each precursor on a layer of BuCN [pentanenitrile] on bare TiN(100)", "what_changes": "the precursor", "about": "These values are gathered from the members' own records, and the series may have further members that aren't given here. A pair of members is compared in the methods that have both. The methods disagree on it if two put it in opposite orders, each by more than any stated margin, and it's otherwise too close to tell if one is within that margin. Signs are counted likewise. A percentage is null where the mean size is within the margin. Agreement between methods doesn't show that they're right.", "quantities": [{"quantity": "the whole precursor's adsorption energy on the full layer, in eV", "methods_and_checks": ["Plane-wave PAW DFT on slabs in the DFT code. Learned potentials proposed the structures, r²SCAN+rVV10 converged them, and any other method is a single point on those. Energies have no zero-point terms. Each member has the fastest of its searched reactions, by transition-state theory at 250 °C and 10 Pa, so the sort can change along the series. A product can fall back until its by-product leaves, or until a further step uses it up, which is assumed to take a second. An H atom that splits off an arriving molecule on a metal is assumed not to return. The layer is one packing in a small periodic cell, on an ideal slab, and a missing molecule repeats in every cell. A real layer has a range of gaps, and boundaries and dirt, and can spread aside to make room. A co-reactant can also change it, as by hydrolysing a silane's remaining ligands. So these numbers don't say whether a real film grows. No barrier in a layer has been checked against a measurement. Forty cases on layers were searched again, from another seed and with twice the effort. In r²SCAN+rVV10, 76 bound states moved by 0.06 eV on average (5% of the binding), and three were lower by 0.2 to 0.9 eV. 126 reactions' tops moved by 0.15 eV (13% of their mean distance from the gas's level): 12 were lower by 0.2 to 1.3 eV, and 14 higher by 0.2 to 1.0. So the fastest rate at 250 °C moved over a hundredfold on 17 of 75 faces. Both searches share their potentials and their rules for sites, and can miss the same path. These are calculated steps on ideal slabs, and no forecast of whether or where a film grows, even where the methods agree. A rule that we built on such steps called 22 of 50 published cases of selective deposition rightly (44%), where always saying “no selectivity” gets 25."], "members": [{"member": "MoCl₅ [molybdenum pentachloride]", "r²SCAN+rVV10": -3.78, "rev-vdW-DF2": -2.89, "optB88-vdW": -3.23}, {"member": "Ru(EtCp)₂ [bis(ethylcyclopentadienyl)ruthenium]", "r²SCAN+rVV10": -0.86, "rev-vdW-DF2": -0.77, "optB88-vdW": -1.09}, {"member": "Ru(tmm)(CO)₃ [tricarbonyl(trimethylenemethane)ruthenium]", "r²SCAN+rVV10": -0.88, "rev-vdW-DF2": -0.68, "optB88-vdW": -1.0}], "agreement": {"margin": 0.1, "all methods": {"on_each_member's_sign": {"agree": 3, "disagree": 0}, "on_each_pair's_order": {"agree": 2, "disagree": 0, "too_close_to_tell": 1}}, "rev-vdW-DF2 against r²SCAN+rVV10": {"on_each_member's_sign": {"agree": 3, "disagree": 0}, "on_each_pair's_order": {"agree": 2, "disagree": 0, "too_close_to_tell": 1}, "mean_difference": 0.393, "mean_absolute_difference_as_percent_of_the_mean_size": 21.4, "mean_absolute_difference_in_changes_between_members_as_percent_of_their_mean_size": 27.4}, "optB88-vdW against r²SCAN+rVV10": {"on_each_member's_sign": {"agree": 3, "disagree": 0}, "on_each_pair's_order": {"agree": 2, "disagree": 0, "too_close_to_tell": 1}, "mean_difference": 0.0667, "mean_absolute_difference_as_percent_of_the_mean_size": 16.3, "mean_absolute_difference_in_changes_between_members_as_percent_of_their_mean_size": 26.7}}}, {"quantity": "the whole precursor's adsorption energy on the layer with one molecule missing, in eV", "methods_and_checks": ["Plane-wave PAW DFT on slabs in the DFT code. Learned potentials proposed the structures, r²SCAN+rVV10 converged them, and any other method is a single point on those. Energies have no zero-point terms. Each member has the fastest of its searched reactions, by transition-state theory at 250 °C and 10 Pa, so the sort can change along the series. A product can fall back until its by-product leaves, or until a further step uses it up, which is assumed to take a second. An H atom that splits off an arriving molecule on a metal is assumed not to return. The layer is one packing in a small periodic cell, on an ideal slab, and a missing molecule repeats in every cell. A real layer has a range of gaps, and boundaries and dirt, and can spread aside to make room. A co-reactant can also change it, as by hydrolysing a silane's remaining ligands. So these numbers don't say whether a real film grows. No barrier in a layer has been checked against a measurement. Forty cases on layers were searched again, from another seed and with twice the effort. In r²SCAN+rVV10, 76 bound states moved by 0.06 eV on average (5% of the binding), and three were lower by 0.2 to 0.9 eV. 126 reactions' tops moved by 0.15 eV (13% of their mean distance from the gas's level): 12 were lower by 0.2 to 1.3 eV, and 14 higher by 0.2 to 1.0. So the fastest rate at 250 °C moved over a hundredfold on 17 of 75 faces. Both searches share their potentials and their rules for sites, and can miss the same path. These are calculated steps on ideal slabs, and no forecast of whether or where a film grows, even where the methods agree. A rule that we built on such steps called 22 of 50 published cases of selective deposition rightly (44%), where always saying “no selectivity” gets 25."], "members": [{"member": "MoCl₅ [molybdenum pentachloride]", "r²SCAN+rVV10": -5.62, "rev-vdW-DF2": -4.82, "optB88-vdW": -5.03}, {"member": "Ru(EtCp)₂ [bis(ethylcyclopentadienyl)ruthenium]", "r²SCAN+rVV10": -1.41, "rev-vdW-DF2": -1.25, "optB88-vdW": -1.61}, {"member": "Ru(tmm)(CO)₃ [tricarbonyl(trimethylenemethane)ruthenium]", "r²SCAN+rVV10": -1.39, "rev-vdW-DF2": -0.92, "optB88-vdW": -1.26}], "agreement": {"margin": 0.1, "all methods": {"on_each_member's_sign": {"agree": 3, "disagree": 0}, "on_each_pair's_order": {"agree": 2, "disagree": 0, "too_close_to_tell": 1}}, "rev-vdW-DF2 against r²SCAN+rVV10": {"on_each_member's_sign": {"agree": 3, "disagree": 0}, "on_each_pair's_order": {"agree": 2, "disagree": 0, "too_close_to_tell": 1}, "mean_difference": 0.477, "mean_absolute_difference_as_percent_of_the_mean_size": 17.0, "mean_absolute_difference_in_changes_between_members_as_percent_of_their_mean_size": 15.1}, "optB88-vdW against r²SCAN+rVV10": {"on_each_member's_sign": {"agree": 3, "disagree": 0}, "on_each_pair's_order": {"agree": 2, "disagree": 0, "too_close_to_tell": 1}, "mean_difference": 0.173, "mean_absolute_difference_as_percent_of_the_mean_size": 10.9, "mean_absolute_difference_in_changes_between_members_as_percent_of_their_mean_size": 18.7}}}, {"quantity": "the energy of the fastest reaction's top on the layer with one molecule missing, from the reactants, in eV", "methods_and_checks": ["Plane-wave PAW DFT on slabs in the DFT code. Learned potentials proposed the structures, r²SCAN+rVV10 converged them, and any other method is a single point on those. Energies have no zero-point terms. Each member has the fastest of its searched reactions, by transition-state theory at 250 °C and 10 Pa, so the sort can change along the series. A product can fall back until its by-product leaves, or until a further step uses it up, which is assumed to take a second. An H atom that splits off an arriving molecule on a metal is assumed not to return. The layer is one packing in a small periodic cell, on an ideal slab, and a missing molecule repeats in every cell. A real layer has a range of gaps, and boundaries and dirt, and can spread aside to make room. A co-reactant can also change it, as by hydrolysing a silane's remaining ligands. So these numbers don't say whether a real film grows. No barrier in a layer has been checked against a measurement. Forty cases on layers were searched again, from another seed and with twice the effort. In r²SCAN+rVV10, 76 bound states moved by 0.06 eV on average (5% of the binding), and three were lower by 0.2 to 0.9 eV. 126 reactions' tops moved by 0.15 eV (13% of their mean distance from the gas's level): 12 were lower by 0.2 to 1.3 eV, and 14 higher by 0.2 to 1.0. So the fastest rate at 250 °C moved over a hundredfold on 17 of 75 faces. Both searches share their potentials and their rules for sites, and can miss the same path. These are calculated steps on ideal slabs, and no forecast of whether or where a film grows, even where the methods agree. A rule that we built on such steps called 22 of 50 published cases of selective deposition rightly (44%), where always saying “no selectivity” gets 25."], "members": [{"member": "MoCl₅ [molybdenum pentachloride]", "note": "MoCl₅ → MoCl₄* + Cl*.", "r²SCAN+rVV10": -5.17, "rev-vdW-DF2": -4.37, "optB88-vdW": -4.65}, {"member": "Ru(EtCp)₂ [bis(ethylcyclopentadienyl)ruthenium]", "note": "Ru(EtCp)₂ → C₁₄H₁₇Ru* + H*, by C–H scission, with the H going to an inhibitor's N. It rises to its products. Somewhere on its path other bonds changed too, or an inhibitor was pushed up."}, {"member": "Ru(tmm)(CO)₃ [tricarbonyl(trimethylenemethane)ruthenium]", "note": "[C₅H₈N]* + Ru(tmm)(CO)₃ → [C₅H₈N]Ru(tmm)(CO)₂* + CO, where the inhibitor's group is in square brackets.", "r²SCAN+rVV10": 1.01, "rev-vdW-DF2": 1.14, "optB88-vdW": 0.8}], "agreement": {"margin": 0.1, "all methods": {"on_each_member's_sign": {"agree": 2, "disagree": 0}, "on_each_pair's_order": {"agree": 1, "disagree": 0}}, "rev-vdW-DF2 against r²SCAN+rVV10": {"on_each_member's_sign": {"agree": 2, "disagree": 0}, "on_each_pair's_order": {"agree": 1, "disagree": 0}, "mean_difference": 0.465, "mean_absolute_difference_as_percent_of_the_mean_size": 15.0, "mean_absolute_difference_in_changes_between_members_as_percent_of_their_mean_size": 10.8}, "optB88-vdW against r²SCAN+rVV10": {"on_each_member's_sign": {"agree": 2, "disagree": 0}, "on_each_pair's_order": {"agree": 1, "disagree": 0}, "mean_difference": 0.155, "mean_absolute_difference_as_percent_of_the_mean_size": 11.8, "mean_absolute_difference_in_changes_between_members_as_percent_of_their_mean_size": 11.8}}}]}